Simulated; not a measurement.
{"series": "Local modes of B on a site of C paired with another defect, in 4H-SiC", "what_changes": "the partner, with the pair's charge", "about": "These values are gathered from the members' own records, and the series may have further members that aren't given here. A pair of members is compared in the methods that have both. The methods disagree on it if two put it in opposite orders, each by more than any stated margin, and it's otherwise too close to tell if one is within that margin. Signs are counted likewise. A percentage is null where the mean size is within the margin. Agreement between methods doesn't show that they're right.", "quantities": [{"quantity": "the harmonic wavenumber of the highest local vibrational mode of the defect's light atoms and their neighbours, in cm⁻¹", "methods_and_checks": ["Plane-wave PAW DFT in VASP, by finite displacements, in cells of 64 to 224 sites. Each method relaxes the defect itself, on one fixed lattice. A mode counts as local only outside the host's phonon bands, so a defect with none may still vibrate faster than one whose mode lies in a gap between them. Another method's value is for the mode that is highest in r²SCAN, though it may not be that method's own highest. It's r²SCAN's value times their ratio, which may be from a smaller cell or fewer k-points. A small v is a vacancy. For modes of heavier atoms, r²SCAN passed a check against 45 measured lines in semiconductors, with none in an oxide. It found no mode for one. Its harmonic values of the rest were 2.0% off on average and 9% at worst, and its changes between defects in one host were 8% off, with the right sign in 269 of the 270 that were over 3%. HSE06 was about 2% off, and PBEsol and RPBE 3 to 4% too low."], "members": [{"member": "B_C–B_Si(-1)", "note": "In r²SCAN it lies in the gap between the host's phonon bands, from 627 to 740 cm⁻¹. The light atom with the largest share is B (18%), which is nearest to C at 1.70 Å and C at 1.70 Å.", "r²SCAN": 718.0, "HSE06": 730.0, "PBEsol": 709.0, "RPBE": 713.0}, {"member": "B_C–B_Si(0)", "note": "In r²SCAN it lies in the gap between the host's phonon bands, from 627 to 740 cm⁻¹. It's mostly a motion of the atoms about the light ones.", "r²SCAN": 691.0, "HSE06": 696.0, "PBEsol": 678.0, "RPBE": 684.0}, {"member": "B_C–C_i(-1)", "note": "In r²SCAN it lies 42% above the host's phonon bands. The light atom with the largest share is B (56%), which is nearest to C at 1.44 Å and Si at 1.87 Å.", "r²SCAN": 1359.0, "HSE06": 1373.0, "PBEsol": 1340.0, "RPBE": 1340.0}, {"member": "B_C–O_C(+1)", "note": "In r²SCAN it lies 3% above the host's phonon bands, but so near them that the longest longitudinal optical waves, which the cell lacks, may reach it. The light atom with the largest share is B (66%), which is nearest to Si at 1.85 Å and Si at 1.91 Å.", "r²SCAN": 983.0, "HSE06": 986.0, "PBEsol": 959.0, "RPBE": 967.0}, {"member": "B_C–O_C(0)", "note": "In r²SCAN no such mode was found."}, {"member": "B_C–O_i(+1)", "note": "In r²SCAN it lies 28% above the host's phonon bands. The light atom with the largest share is B (61%), which is nearest to O at 1.38 Å and Si at 1.89 Å.", "r²SCAN": 1222.0, "HSE06": 1252.0, "PBEsol": 1206.0, "RPBE": 1200.0}, {"member": "B_C–F_C(+2)", "note": "In r²SCAN it lies 4% above the host's phonon bands, but so near them that the longest longitudinal optical waves, which the cell lacks, may reach it. The light atom with the largest share is B (60%), which is nearest to Si at 1.84 Å and Si at 1.91 Å.", "r²SCAN": 992.0, "HSE06": 997.0, "PBEsol": 971.0, "RPBE": 980.0}, {"member": "B_C–F_i(+1)", "note": "In r²SCAN it lies 6% above the host's phonon bands, but so near them that the longest longitudinal optical waves, which the cell lacks, may reach it. The light atom with the largest share is B (44%), which is nearest to F at 1.44 Å and Si at 1.91 Å.", "r²SCAN": 1009.0, "HSE06": 1035.0, "PBEsol": 1001.0, "RPBE": 987.0}, {"member": "B_C–F_i(+2)", "note": "In r²SCAN it lies 10% above the host's phonon bands. The light atom with the largest share is B (65%), which is nearest to F at 1.40 Å and Si at 1.90 Å.", "r²SCAN": 1055.0, "HSE06": 1090.0, "PBEsol": 1042.0, "RPBE": 1034.0}, {"member": "B_C–F_i(+4)", "note": "In r²SCAN no such mode was found."}, {"member": "Al_Si–B_C(+4)", "note": "In r²SCAN it lies in the gap between the host's phonon bands, from 627 to 740 cm⁻¹. It's mostly a motion of the atoms about the light ones.", "r²SCAN": 678.0, "HSE06": 689.0, "PBEsol": 681.0, "RPBE": 685.0}, {"member": "B_C–Si_C(+1)", "note": "In r²SCAN no such mode was found."}, {"member": "B_C–P_Si(0)", "note": "In r²SCAN no such mode was found."}, {"member": "B_C–S_C(+1)", "note": "In r²SCAN no such mode was found."}, {"member": "B_C–S_C(0)", "note": "In r²SCAN no such mode was found."}, {"member": "B_C–Cl_C(+2)", "note": "In r²SCAN it lies 4% above the host's phonon bands, but so near them that the longest longitudinal optical waves, which the cell lacks, may reach it. The light atom with the largest share is B (59%), which is nearest to Si at 1.85 Å and Si at 1.91 Å.", "r²SCAN": 991.0, "HSE06": 994.0, "PBEsol": 973.0, "RPBE": 981.0}, {"member": "B_C–Cl_C(-1)", "note": "In r²SCAN it lies 2% above the host's phonon bands, but so near them that the longest longitudinal optical waves, which the cell lacks, may reach it. The light atom with the largest share is B (61%), which is nearest to Si at 1.85 Å and Si at 1.91 Å.", "r²SCAN": 976.0, "HSE06": 979.0, "PBEsol": 961.0, "RPBE": 967.0}, {"member": "B_C–Cl_C(-2)", "note": "In r²SCAN it lies 2% above the host's phonon bands, but so near them that the longest longitudinal optical waves, which the cell lacks, may reach it. The light atom with the largest share is B (62%), which is nearest to Si at 1.86 Å and Si at 1.91 Å.", "r²SCAN": 972.0, "HSE06": 975.0, "PBEsol": 956.0, "RPBE": 961.0}, {"member": "B_C–Cl_C(0)", "note": "In r²SCAN it lies 3% above the host's phonon bands, but so near them that the longest longitudinal optical waves, which the cell lacks, may reach it. The light atom with the largest share is B (66%), which is nearest to Si at 1.85 Å and Si at 1.91 Å.", "r²SCAN": 981.0, "HSE06": 984.0, "PBEsol": 961.0, "RPBE": 970.0}], "agreement": {"margin": 10.0, "all methods": {"on_each_member's_sign": {"agree": 13, "disagree": 0}, "on_each_pair's_order": {"agree": 63, "disagree": 0, "too_close_to_tell": 15}}, "HSE06 against r²SCAN": {"on_each_member's_sign": {"agree": 13, "disagree": 0}, "on_each_pair's_order": {"agree": 68, "disagree": 0, "too_close_to_tell": 10}, "mean_difference": 11.8, "mean_absolute_difference_as_percent_of_the_mean_size": 1.2, "mean_absolute_difference_in_changes_between_members_as_percent_of_their_mean_size": 5.8}, "PBEsol against r²SCAN": {"on_each_member's_sign": {"agree": 13, "disagree": 0}, "on_each_pair's_order": {"agree": 65, "disagree": 0, "too_close_to_tell": 13}, "mean_difference": -14.5, "mean_absolute_difference_as_percent_of_the_mean_size": 1.5, "mean_absolute_difference_in_changes_between_members_as_percent_of_their_mean_size": 3.6}, "RPBE against r²SCAN": {"on_each_member's_sign": {"agree": 13, "disagree": 0}, "on_each_pair's_order": {"agree": 64, "disagree": 0, "too_close_to_tell": 14}, "mean_difference": -12.2, "mean_absolute_difference_as_percent_of_the_mean_size": 1.4, "mean_absolute_difference_in_changes_between_members_as_percent_of_their_mean_size": 4.3}}}]}